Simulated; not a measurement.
{"formula": "Sc2P3N7", "space_group": "P-42_1m", "property": "band gap", "method": {"name": "HSE06, without phonons or spin–orbit coupling, but for the values that name the coupling", "program": "dft"}, "notes": ["HSE06's band edges were sought on its k-mesh, at points where the ground state's bands lie at or near their edges, and where its own levels pointed to a narrower gap. So a place that symmetry doesn't fix is usually taken from those bands, and is only rough.", "Coordinates of k are in the reciprocal axes of the conventional cell."], "structure": {"cell": {"a": 7.218, "c": 4.793}, "sites": [["Sc", "4e", 0.1567, 0.6567, 0.4794], ["P", "2a", 0, 0, 0], ["P", "4e", 0.3562, 0.8562, 0.0384], ["N", "2c", 0, 0.5, 0.8105], ["N", "4e", 0.359, 0.859, 0.7095], ["N", "8f", 0.0901, 0.1597, 0.801]], "relaxed_in": "r²SCAN", "starting_structure": "a guess, made by putting other elements into another crystal's structure, and relaxing or resizing it with learned potentials"}, "values": {"band_gap_eV": 4.19, "gap_type": "indirect", "valence_top_at": "A", "conduction_bottom_at": "Γ", "least_direct_gap_eV": 4.66, "least_direct_gap_at": "near k = (0.33, 0.33, 0.5)", "band_gap_with_spin_orbit_eV": 4.19}, "ground_state": {"method": "r²SCAN", "program": "dft", "energy_above_hull_meV_per_atom": 0, "band_gap_eV": 3.21, "magnetic_order": "none"}, "notes_on_the_results": {"notes": ["Spin–orbit coupling doesn't change the gap in r²SCAN on this structure, and so is taken not to change HSE06's."], "on_the_method": {"known_error": "In our tests on crystals other than halides to which it gave 4 to 6 eV, HSE06 missed 14 measured band gaps by 0.4 eV on average, nearly always too narrow, and 28 edges of absorption by as much, either way."}}, "run_times": {"this_property": ["HSE06 single point with band energies (24 atoms, 36 k-points, bands at 6 k-points): 28 s on 16 vCPUs (AMD EPYC).", "r²SCAN+SOC single point with band energies (24 atoms, 48 k-points, with a search for the band edges over many further k-points): 66 s on 16 vCPUs (AMD EPYC).", "Together these used 25 vCPU-minutes.", "Of these, the runs added for a study of the band edges with spin–orbit coupling (methods run: r²SCAN+SOC) used 18 vCPU-minutes.", "A calculation may also rest on runs that weren't added for it."]}}